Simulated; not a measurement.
{"formula": "Ac(OH)2Cl", "space_group": "P2_1/m", "property": "effective masses", "method": {"name": "r²SCAN without spin–orbit coupling or phonons, as the bare bands' conductivity masses, averaged over each edge's carriers at 300 K", "program": "The DFT code and BoltzTraP2 26.3.1", "known_error": "In our tests against HSE06 with spin–orbit coupling, r²SCAN's mean masses were 8% off for the electrons of 12 semiconductors and 13% off for the holes of nine, which were mostly too light."}, "notes": ["A carrier's mass is the harmonic mean over directions.", "The distance to the next band is the least at one k-point, among the states within 0.1 eV of the edge.", "Spin–orbit coupling on its heavy atoms can change the masses markedly.", "The remaining notes are on the crystal's structure and ground state.", "The gap in r²SCAN is typically 20 to 30% too narrow, by our tests."], "structure": {"cell": {"a": 6.515, "b": 4.158, "c": 7.116, "beta": 114.34}, "sites": [["Ac", "2e", 0.1839, 0.25, 0.3615], ["O", "2e", 0.0797, 0.25, 0.6691], ["O", "2e", 0.6036, 0.25, 0.4207], ["H", "2e", 0.2049, 0.25, 0.803], ["H", "2e", 0.6098, 0.25, 0.2875], ["Cl", "2e", 0.742, 0.25, 0.9415]], "relaxed_in": "r²SCAN", "starting_structure": "a guess, made by putting other elements into another crystal's structure, and relaxing or resizing it with learned potentials"}, "values": {"electron_mass_mₑ": 0.4, "electron_masses_by_direction_mₑ": {"at 4° from [101]": 0.44, "across that direction": 0.39}, "electron_density_of_states_mass_mₑ": 0.4, "effective_density_of_conduction_states_at_300_K_per_cm3": 6.3e+18, "conduction_bottom_at": "Γ", "distance_to_the_next_conduction_band_eV": 0.37, "hole_mass_mₑ": 1.7, "hole_masses_by_direction_mₑ": {"along b": 1.1, "at 3° from the normal to the ab plane": 2.0, "at 3° from a": 2.6}, "hole_density_of_states_mass_mₑ": 1.7, "effective_density_of_valence_states_at_300_K_per_cm3": 5.7e+19, "valence_top_at": "Γ", "distance_to_the_next_valence_band_eV": 0.07}, "ground_state": {"method": "r²SCAN", "program": "dft", "energy_above_hull_meV_per_atom": 0, "magnetic_order": "none"}, "run_times": {"this_property": ["r²SCAN single point with band energies (12 atoms, 54 k-points, bands at 93 k-points): 20 s on 4 vCPUs (Intel Xeon).", "r²SCAN single point with band energies, 4 runs (12 atoms, 54 k-points): from 10 s (bands at 320 k-points) to 12 s (bands at 282 k-points) on 16 vCPUs (AMD EPYC), summing to 44 s.", "BoltzTraP2, band interpolation and Boltzmann transport (12 atoms, 4 bands, 580 irreducible k-points): 7 s on 4 vCPUs (AMD EPYC).", "Together these used 14 vCPU-minutes."]}}